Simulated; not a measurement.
{"material": "Cm AlGa₃N₄(010) [wurtzite (11-20)] on Pbcn MgNb₂O₆(100)", "family": "junctions of semiconductors and insulators", "design": {"substrate": "MgNb2O6", "film": "AlGa3N4", "fit": 1}, "method": "One abrupt interface between two stoichiometric slabs in vacuum, at 0 K, with the film strained to the substrate. Indices are on the axes of each space group's standard setting. Each crystal was relaxed beforehand in r²SCAN+rVV10 in VASP. The learned potential PET-MAD ranked its faces and endings, and with D3 chose the arrangement, and but for magnetic metals and some other magnets set the film's thinning and inner displacements and each slab's far face, which DFT holds as they are. r²SCAN+rVV10 in our DFT code (PAW, 480 eV, dipole correction) relaxed up to 6 Å on each side of the interface, and the same atoms of each slab alone, for up to three pairs of endings. The values are those of the pair with the highest work of separation less the cost of its two cuts, which is the potential's less what the bare slabs gain in DFT. Band edges are those of the unstrained bulk crystals in HSE06, plus any spin–orbit shift from r²SCAN in VASP, lined up by the atoms' potentials in each slab's middle, and followed to the interface along any field there.", "check_against_measurements": {"summary": "The valence offsets were compared with published measurements on 103 pairs, whatever face was measured, and the conduction offsets on 40, many of them derived from measured gaps. They were 0.91 and 0.93 eV off (root mean square). Half of the valence offsets were within 0.38 eV, but 19 missed by over 1 eV, and the worst by 3.9 eV. Sorted afterwards, those with a face that is said to be made neutral by a partly filled plane, or with a warning of a field, did no better than predicting no change, and those with a gap of over 6 eV were about 1.2 eV off. The work and the dipole are unchecked. About a fifth of the library was added after this comparison: most of its magnets, ordered alloys and semimetals, every crystal of over 24 atoms, and those with Pr, Nd or a noble gas.", "properties": {"valence offset": {"bar": "missed, with a mean error in a change of 0.92 eV, against a bar of 0.35 and 1.76 for predicting no change", "least_change_taken_as_resolved": "0.95 eV"}, "conduction offset": {"bar": "missed, with a mean error in a change of 0.70 eV, against a bar of 0.35 and 1.42 for predicting no change", "least_change_taken_as_resolved": "0.95 eV"}}}, "known_limit": "Our DFT code often warns that a k-mesh, which is shifted off Γ, lacks the crystal's symmetry. For 107 bulk crystals with that warning, the HSE06 gaps were within 0.1 eV of VASP's. Its effect on the slabs is untested.", "warnings": ["Only those faces of MgNb₂O₆ that have small cells were tried, so it may have one of lower energy.", "AlGa₃N₄ is a small ordered cell, which stands for a crystal whose mixed atoms are usually disordered. Its gap and band edges may differ from a random one's by a few tenths of an eV.", "Nothing tests how far the two crystals would react in time, or whether this interface could be grown. Other faces, endings or oxygen contents can give very different values."], "caution": "Some of these results are doubtful; see the notes after them.", "substrate": {"formula": "MgNb2O6", "space_group": "Pbcn", "lattice_lengths_A": [14.157, 5.684, 5.014], "face": "(100)", "cells_in_the_ending": 1, "outer_planes_before_relaxing": "Mg, O₄ at 1.2 Å, Nb₂ at 2.3 Å (the cut goes through a plane of Mg₂, and leaves it partly filled, with Mg)", "on_the_relaxed_bare_face": "each element's outermost atom lies at a depth of 0.0 Å for Mg, 0.4 Å for O and 1.5 Å for Nb", "hse06_gap_eV": 5.18, "r2scan_rvv10_gap_without_spin_orbit_coupling_eV": 4.09, "spin_orbit_coupling_included": true, "bare_ionisation_energy_eV": 6.73, "bare_electron_affinity_eV": 1.55}, "film": {"formula": "AlGa3N4", "space_group": "Cm", "lattice_lengths_A": [11.642, 3.161, 5.475], "face": "(010)", "cells_in_the_ending": 1, "outer_planes_before_relaxing": "AlGa₃N₄, AlGa₃N₄ at 1.6 Å", "on_the_relaxed_bare_face": "each element's outermost atom lies at a depth of 0.0 Å for N, 0.2 Å for Ga and 0.3 Å for Al", "note": "The lattice lengths are the unstrained crystal's, and the bare levels the strained film's.", "hse06_gap_eV": 3.73, "r2scan_rvv10_gap_without_spin_orbit_coupling_eV": 2.87, "spin_orbit_coupling_included": true, "bare_ionisation_energy_eV": 6.7, "bare_electron_affinity_eV": 2.97}, "fit": "1 cell of AlGa₃N₄(010) on 2 of MgNb₂O₆(100), with [001] along [010], in 57.0 Å² and 204 atoms; the film is strained by +3.8% and −2.4% in the plane and −0.5% along its normal", "values": {"valence_offset_eV": 1.84, "conduction_offset_eV": 0.39, "work_of_separation_J_per_m2": 1.62, "shortest_distance_across_A": 1.9, "interface_dipole_eV": 1.81, "alignment": "staggered (type II), with the lower conduction edge in MgNb₂O₆ and the higher valence edge in AlGa₃N₄"}, "standard_errors": {}, "definitions": {"valence_offset_eV": "The film's valence edge less the substrate's.", "conduction_offset_eV": "The film's conduction edge less the substrate's.", "work_of_separation_J_per_m2": "The energy to part the interface into two relaxed slabs, with the film still strained.", "shortest_distance_across_A": "The shortest distance between an atom of the substrate and one of the film.", "interface_dipole_eV": "How far joining raises the film's levels against the substrate's, from where a common vacuum level puts them."}, "search": ["the learned potential PET-MAD, with D3's dispersion, relaxed 32 placings, and has a work of separation of 1.64 J/m² for this one", "MgNb₂O₆ ends, before relaxing and in one cell of its face, in Mg, O₄ at 1.2 Å, Nb₂ at 2.3 Å (the cut goes through a plane of Mg₂, and leaves it partly filled, with Mg)", "AlGa₃N₄ ends, before relaxing and in one cell of its face, in AlGa₃N₄, AlGa₃N₄ at 1.6 Å", "AlGa₃N₄'s indices are on its ordered cell's axes, and its (010) is the (11-20) face of its parent wurtzite"], "other_endings": [], "bonding": "shortest distance across 1.90 Å (Al–O, the film's atom first); contacts within 1.17 times their covalent radii and 0.7 Å of both atoms' shortest: Al–O 1.8 per nm² at 1.90 Å, N–Mg 3.5 per nm² at 2.01 Å, Ga–O 1.8 per nm² at 2.05 Å", "structure": {"cell_A": [[0.0, 5.684, 0.0], [-10.029, 0.0, 0.0], [0.0, 0.0, 53.76]], "symbols": "Mg O O O O Nb Nb O O O O Nb Nb O O O O Mg Mg O O O O Nb Nb O O O O Nb Nb O O O O Mg Mg O O O O Nb Nb O O O O Nb Nb O O O O Mg Mg O O O O Nb Nb O O O O Nb Nb O O O O Mg Mg O O O O Nb Nb O O O O Nb Nb O O O O Mg Mg O O O O Nb Nb O O O O Nb Nb O O O O Mg Ga Ga Ga Al N N N N Ga Ga Ga Al N N N N Ga Ga Ga Al N N N N Ga Ga Ga Al N N N N Ga Ga Ga Al N N N N Ga Ga Ga Al N N N N Ga Ga Ga Al N N N N Ga Ga Ga Al N N N N Ga Ga Ga Al N N N N Ga Ga Ga Al N N N N Ga Ga Ga Al N N N N Ga Ga Ga Al N N N N", "substrate_atoms": 108, "positions_from_the_learned_potential_A": [[-1.02, 4.14, 7.31], [-1.82, 2.43, 7.65], [-4.35, 3.43, 7.82], [-4.96, 0.31, 7.87], [-2.35, 5.32, 7.92], [-1.31, 1.19, 8.81], [-3.79, 4.66, 8.99], [-2.96, 0.81, 10.05], [-0.44, 4.96, 10.13], [-0.4, 2.15, 10.27], [-2.89, 3.56, 10.31], [-3.78, 1.8, 11.5], [-1.26, 3.89, 11.51], [-2.15, 2.24, 12.41], [-4.65, 3.44, 12.41], [-4.57, 0.64, 12.64], [-2.07, 5.04, 12.64], [-1.25, 0.94, 13.76], [-3.76, 4.75, 13.76], [-0.44, 5.04, 14.88], [-2.95, 0.64, 14.88], [-2.87, 3.44, 15.1], [-0.36, 2.24, 15.1], [-1.24, 3.89, 16.01], [-3.75, 1.79, 16.01], [-4.61, 3.54, 17.21], [-2.1, 2.14, 17.21], [-2.1, 4.98, 17.38], [-4.61, 0.7, 17.38], [-3.75, 4.64, 18.58], [-1.24, 1.05, 18.58], [-0.36, 5.08, 19.49], [-2.87, 0.6, 19.49], [-2.95, 3.49, 19.71], [-0.44, 2.2, 19.71], [-3.76, 1.9, 20.83], [-1.25, 3.78, 20.83], [-2.07, 2.2, 21.96], [-4.57, 3.49, 21.96], [-4.65, 0.6, 22.18], [-2.15, 5.08, 22.18], [-1.26, 1.06, 23.1], [-3.77, 4.65, 23.07], [-2.91, 0.66, 24.37], [-0.37, 5.02, 24.3], [-0.38, 2.09, 24.47], [-2.91, 3.51, 24.41], [-3.7, 1.79, 25.75], [-1.28, 3.88, 25.58], [-2.11, 2.28, 26.46], [-4.61, 3.45, 26.43], [-4.21, 0.91, 27.39], [-1.93, 4.89, 26.92], [-3.75, 4.71, 27.61], [-6.03, 4.14, 7.31], [-6.83, 2.43, 7.65], [-9.36, 3.43, 7.82], [-9.98, 0.31, 7.87], [-7.37, 5.32, 7.92], [-6.32, 1.19, 8.81], [-8.81, 4.66, 8.99], [-7.97, 0.81, 10.05], [-5.46, 4.96, 10.13], [-5.41, 2.15, 10.27], [-7.9, 3.56, 10.31], [-8.8, 1.8, 11.5], [-6.28, 3.89, 11.51], [-7.16, 2.24, 12.41], [-9.67, 3.44, 12.41], [-9.59, 0.64, 12.64], [-7.08, 5.04, 12.64], [-6.27, 0.94, 13.76], [-8.78, 4.75, 13.76], [-5.46, 5.04, 14.88], [-7.96, 0.64, 14.88], [-7.88, 3.44, 15.1], [-5.37, 2.24, 15.1], [-6.26, 3.89, 16.01], [-8.77, 1.79, 16.01], [-9.63, 3.54, 17.21], [-7.12, 2.14, 17.21], [-7.12, 4.98, 17.38], [-9.63, 0.7, 17.38], [-8.77, 4.64, 18.58], [-6.26, 1.05, 18.58], [-5.37, 5.08, 19.49], [-7.88, 0.6, 19.49], [-7.96, 3.49, 19.71], [-5.46, 2.2, 19.71], [-8.78, 1.9, 20.83], [-6.27, 3.78, 20.83], [-7.08, 2.2, 21.96], [-9.59, 3.49, 21.96], [-9.67, 0.6, 22.18], [-7.16, 5.08, 22.18], [-6.27, 1.06, 23.1], [-8.79, 4.65, 23.06], [-7.91, 0.66, 24.36], [-5.39, 5.01, 24.3], [-5.4, 2.08, 24.48], [-7.92, 3.52, 24.41], [-8.73, 1.78, 25.73], [-6.29, 3.87, 25.59], [-7.14, 2.28, 26.47], [-9.63, 3.45, 26.44], [-9.26, 0.86, 27.3], [-6.91, 4.88, 26.94], [-8.75, 4.7, 27.6], [-2.03, 0.45, 46.2], [-4.55, 4.64, 46.19], [-7.04, 0.47, 46.2], [-9.55, 4.65, 46.17], [-3.84, 0.66, 46.35], [-6.35, 4.45, 46.45], [-8.85, 0.62, 46.39], [-1.27, 4.47, 46.42], [-6.95, 3.48, 44.91], [-9.45, 1.64, 44.89], [-1.92, 3.49, 44.91], [-4.43, 1.63, 44.87], [-8.89, 3.53, 44.84], [-1.35, 1.64, 44.86], [-3.86, 3.45, 44.86], [-6.31, 1.64, 44.86], [-1.94, 0.66, 43.26], [-4.43, 4.47, 43.25], [-6.94, 0.66, 43.25], [-9.45, 4.47, 43.25], [-3.89, 0.69, 43.27], [-6.37, 4.47, 43.29], [-8.88, 0.62, 43.28], [-1.31, 4.48, 43.29], [-6.95, 3.51, 41.71], [-9.45, 1.62, 41.71], [-1.92, 3.52, 41.71], [-4.43, 1.62, 41.71], [-8.9, 3.53, 41.71], [-1.35, 1.64, 41.71], [-3.87, 3.46, 41.71], [-6.32, 1.65, 41.71], [-1.94, 0.66, 40.14], [-4.43, 4.47, 40.14], [-6.94, 0.67, 40.14], [-9.44, 4.46, 40.14], [-3.88, 0.69, 40.14], [-6.37, 4.49, 40.14], [-8.88, 0.61, 40.14], [-1.31, 4.49, 40.14], [-6.95, 3.51, 38.56], [-9.45, 1.62, 38.56], [-1.92, 3.52, 38.56], [-4.43, 1.62, 38.56], [-8.9, 3.53, 38.56], [-1.35, 1.64, 38.56], [-3.87, 3.46, 38.56], [-6.32, 1.65, 38.56], [-1.94, 0.66, 36.99], [-4.43, 4.47, 36.99], [-6.94, 0.67, 36.99], [-9.44, 4.46, 36.99], [-3.88, 0.69, 36.99], [-6.37, 4.49, 36.99], [-8.88, 0.61, 36.99], [-1.31, 4.49, 36.99], [-6.95, 3.51, 35.42], [-9.45, 1.62, 35.42], [-1.92, 3.52, 35.42], [-4.43, 1.62, 35.42], [-8.9, 3.53, 35.42], [-1.35, 1.64, 35.42], [-3.87, 3.46, 35.42], [-6.32, 1.65, 35.42], [-1.94, 0.67, 33.85], [-4.43, 4.48, 33.85], [-6.94, 0.68, 33.85], [-9.44, 4.47, 33.86], [-3.89, 0.69, 33.83], [-6.36, 4.49, 33.87], [-8.88, 0.62, 33.84], [-1.3, 4.5, 33.87], [-6.95, 3.5, 32.33], [-9.45, 1.63, 32.24], [-1.92, 3.5, 32.33], [-4.44, 1.62, 32.24], [-8.9, 3.54, 32.3], [-1.36, 1.63, 32.29], [-3.86, 3.46, 32.29], [-6.33, 1.64, 32.3], [-1.94, 0.65, 30.68], [-4.43, 4.5, 30.72], [-6.94, 0.67, 30.68], [-9.44, 4.49, 30.73], [-3.89, 0.7, 30.64], [-6.35, 4.51, 30.75], [-8.88, 0.62, 30.64], [-1.29, 4.5, 30.74], [-7.0, 3.3, 29.44], [-9.53, 1.72, 29.1], [-1.99, 3.31, 29.45], [-4.5, 1.71, 29.07], [-8.84, 3.53, 29.24], [-1.34, 1.64, 29.2], [-3.83, 3.48, 29.2], [-6.29, 1.66, 29.22]], "relaxed_positions_A": [[-1.02, 4.14, 7.31], [-1.82, 2.43, 7.65], [-4.35, 3.43, 7.82], [-4.96, 0.31, 7.87], [-2.35, 5.32, 7.92], [-1.31, 1.19, 8.81], [-3.79, 4.66, 8.99], [-2.96, 0.81, 10.05], [-0.44, 4.96, 10.13], [-0.4, 2.15, 10.27], [-2.89, 3.56, 10.31], [-3.78, 1.8, 11.5], [-1.26, 3.89, 11.51], [-2.15, 2.24, 12.41], [-4.65, 3.44, 12.41], [-4.57, 0.64, 12.64], [-2.07, 5.04, 12.64], [-1.25, 0.94, 13.76], [-3.76, 4.75, 13.76], [-0.44, 5.04, 14.88], [-2.95, 0.64, 14.88], [-2.87, 3.44, 15.1], [-0.36, 2.24, 15.1], [-1.24, 3.89, 16.01], [-3.75, 1.79, 16.01], [-4.61, 3.54, 17.21], [-2.1, 2.14, 17.21], [-2.1, 4.98, 17.38], [-4.61, 0.7, 17.38], [-3.75, 4.64, 18.58], [-1.24, 1.05, 18.58], [-0.36, 5.08, 19.49], [-2.87, 0.6, 19.49], [-2.95, 3.49, 19.71], [-0.44, 2.2, 19.71], [-3.76, 1.9, 20.83], [-1.25, 3.78, 20.83], [-2.07, 2.2, 21.96], [-4.57, 3.49, 21.96], [-4.65, 0.6, 22.18], [-2.15, 5.08, 22.18], [-1.26, 1.05, 23.1], [-3.77, 4.64, 23.08], [-2.9, 0.66, 24.37], [-0.36, 5.02, 24.3], [-0.38, 2.09, 24.47], [-2.91, 3.51, 24.41], [-3.71, 1.78, 25.76], [-1.28, 3.88, 25.58], [-2.11, 2.27, 26.47], [-4.6, 3.45, 26.43], [-4.22, 0.9, 27.39], [-1.94, 4.89, 26.9], [-3.76, 4.71, 27.62], [-6.03, 4.14, 7.31], [-6.83, 2.43, 7.65], [-9.36, 3.43, 7.82], [-9.98, 0.31, 7.87], [-7.37, 5.32, 7.92], [-6.32, 1.19, 8.81], [-8.81, 4.66, 8.99], [-7.97, 0.81, 10.05], [-5.46, 4.96, 10.13], [-5.41, 2.15, 10.27], [-7.9, 3.56, 10.31], [-8.8, 1.8, 11.5], [-6.28, 3.89, 11.51], [-7.16, 2.24, 12.41], [-9.67, 3.44, 12.41], [-9.59, 0.64, 12.64], [-7.08, 5.04, 12.64], [-6.27, 0.94, 13.76], [-8.78, 4.75, 13.76], [-5.46, 5.04, 14.88], [-7.96, 0.64, 14.88], [-7.88, 3.44, 15.1], [-5.37, 2.24, 15.1], [-6.26, 3.89, 16.01], [-8.77, 1.79, 16.01], [-9.63, 3.54, 17.21], [-7.12, 2.14, 17.21], [-7.12, 4.98, 17.38], [-9.63, 0.7, 17.38], [-8.77, 4.64, 18.58], [-6.26, 1.05, 18.58], [-5.37, 5.08, 19.49], [-7.88, 0.6, 19.49], [-7.96, 3.49, 19.71], [-5.46, 2.2, 19.71], [-8.78, 1.9, 20.83], [-6.27, 3.78, 20.83], [-7.08, 2.2, 21.96], [-9.59, 3.49, 21.96], [-9.67, 0.6, 22.18], [-7.16, 5.08, 22.18], [-6.27, 1.06, 23.11], [-8.79, 4.65, 23.07], [-7.91, 0.66, 24.35], [-5.38, 5.01, 24.3], [-5.39, 2.08, 24.48], [-7.92, 3.52, 24.41], [-8.74, 1.77, 25.73], [-6.3, 3.86, 25.59], [-7.14, 2.27, 26.47], [-9.63, 3.45, 26.43], [-9.27, 0.85, 27.28], [-6.92, 4.87, 26.93], [-8.76, 4.69, 27.62], [-2.02, 0.44, 46.22], [-4.54, 4.63, 46.21], [-7.03, 0.46, 46.21], [-9.54, 4.64, 46.19], [-3.83, 0.65, 46.37], [-6.34, 4.44, 46.47], [-8.84, 0.6, 46.41], [-1.26, 4.46, 46.43], [-6.94, 3.47, 44.93], [-9.44, 1.63, 44.91], [-1.91, 3.48, 44.93], [-4.42, 1.62, 44.89], [-8.88, 3.51, 44.86], [-1.34, 1.63, 44.88], [-3.85, 3.44, 44.88], [-6.3, 1.62, 44.88], [-1.93, 0.64, 43.28], [-4.42, 4.46, 43.27], [-6.93, 0.65, 43.27], [-9.44, 4.46, 43.27], [-3.88, 0.68, 43.29], [-6.36, 4.46, 43.31], [-8.87, 0.61, 43.3], [-1.3, 4.46, 43.31], [-6.94, 3.49, 41.73], [-9.44, 1.61, 41.73], [-1.92, 3.5, 41.73], [-4.42, 1.61, 41.73], [-8.89, 3.52, 41.73], [-1.34, 1.63, 41.73], [-3.86, 3.44, 41.73], [-6.31, 1.64, 41.73], [-1.93, 0.65, 40.15], [-4.42, 4.45, 40.16], [-6.93, 0.66, 40.15], [-9.44, 4.45, 40.16], [-3.87, 0.67, 40.16], [-6.36, 4.47, 40.16], [-8.87, 0.6, 40.16], [-1.3, 4.48, 40.15], [-6.94, 3.49, 38.58], [-9.44, 1.61, 38.58], [-1.92, 3.5, 38.58], [-4.42, 1.61, 38.58], [-8.89, 3.52, 38.58], [-1.34, 1.63, 38.58], [-3.86, 3.44, 38.58], [-6.31, 1.64, 38.58], [-1.93, 0.65, 37.01], [-4.42, 4.45, 37.01], [-6.93, 0.66, 37.01], [-9.44, 4.45, 37.01], [-3.87, 0.67, 37.01], [-6.36, 4.47, 37.01], [-8.87, 0.6, 37.01], [-1.3, 4.48, 37.01], [-6.94, 3.49, 35.44], [-9.44, 1.61, 35.44], [-1.92, 3.5, 35.44], [-4.42, 1.61, 35.44], [-8.89, 3.52, 35.44], [-1.34, 1.63, 35.44], [-3.86, 3.44, 35.44], [-6.31, 1.64, 35.44], [-1.93, 0.66, 33.87], [-4.42, 4.46, 33.87], [-6.93, 0.67, 33.87], [-9.44, 4.46, 33.88], [-3.88, 0.68, 33.85], [-6.35, 4.48, 33.88], [-8.87, 0.61, 33.85], [-1.29, 4.49, 33.88], [-6.94, 3.49, 32.34], [-9.44, 1.62, 32.27], [-1.91, 3.49, 32.34], [-4.43, 1.62, 32.26], [-8.89, 3.53, 32.31], [-1.35, 1.62, 32.31], [-3.85, 3.45, 32.31], [-6.32, 1.63, 32.31], [-1.93, 0.65, 30.7], [-4.42, 4.48, 30.74], [-6.92, 0.67, 30.69], [-9.43, 4.47, 30.75], [-3.88, 0.69, 30.65], [-6.34, 4.5, 30.76], [-8.87, 0.61, 30.65], [-1.28, 4.49, 30.75], [-6.98, 3.3, 29.44], [-9.52, 1.7, 29.13], [-1.98, 3.3, 29.45], [-4.49, 1.7, 29.09], [-8.83, 3.51, 29.25], [-1.34, 1.62, 29.19], [-3.82, 3.47, 29.21], [-6.29, 1.65, 29.23]], "largest_force_eV_per_A": 0.058}, "notes_on_the_results": {"warnings": ["MgNb₂O₆'s bare levels, and so the dipole, are those of its partly filled plane, and may be far from a real surface's. So may the line-up, where the crystals hardly bond."]}, "run_times": ["structure search with the learned potential PET-MAD and D3 (204 atoms): 387 s on 16 vCPUs (AMD EPYC).", "r²SCAN+rVV10 potentials and edges of a bulk crystal in our DFT code, 2 runs (8 to 36 atoms): 7 to 8 s each on 16 vCPUs (AMD EPYC, Intel Xeon).", "HSE06 band edges of a bulk crystal in our DFT code (36 atoms): 15 s on 60 vCPUs (AMD EPYC).", "HSE06 band edges of a bulk crystal in our DFT code (8 atoms): 14 s on 16 vCPUs (Intel Xeon).", "r²SCAN+rVV10 relaxation of a slab in our DFT code, 3 runs (96 to 204 atoms): 65 to 859 s each on 16 vCPUs (AMD EPYC).", "r²SCAN+rVV10 single point of a slab in our DFT code, 3 runs (96 to 204 atoms): 26 to 326 s each on 16 vCPUs (AMD EPYC, Intel Xeon)."]}